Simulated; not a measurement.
{"film": "amorphous InGaZnO₄ (cooled at 3 K/ps)", "defect": "an added N₂ molecule", "series": "N₂ molecules in amorphous InGaZnO₄ (cooled at 3 K/ps), from site to site", "method": "Plane-wave PAW DFT in our DFT code, at the one k-point (¼, ¼, ¼) and at the film's own fixed lattice. r²SCAN found the structures, with the middle of a smooth cutoff at 330 eV in the searches and then at 540 eV. HSE06, DD-PBE0 and HISS are single points at those structures, at 510 eV. DD-PBE0 has 1/ε∞ = 0.275 of exact exchange, by the film's calculated ε∞, and HISS is a double range-separated hybrid. An even number of electrons was relaxed without spin, and then tested for a lower magnetic state in r²SCAN, but not in the hybrids. \"HSE06, relaxed\" is no single point, but has each structure converged again in HSE06. At each charge DFT relaxed starting structures about the site. Where a first round of those gave a form of the wanted sort, with an even number of electrons, a learned potential proposed more. The lowest form of that sort was taken, which needn't be the lowest in the cell. Where hops were searched, it then settled, step by step, into any lower minimum that it reaches with its charge kept, either over less than 0.2 eV or, if that minimum is no hop away, by a way no higher than its lowest hop. The film wasn't annealed about it. Only whole, neutral N₂ was searched. The first starts lay within about 3.5 Å of the chosen O, and were followed wherever they relaxed to. No dispersion correction was added, which would lower a molecule's energy in the film. Its turning and rattling are treated as harmonic vibrations, which is crude in a wide void. A hop moves the defect by over 1.5 Å, or changes which anions are bonded to each other. It keeps its charge all the way, and in r²SCAN has a barrier back of at least 0.15 eV. Ways on which the charge leaves for a band weren't aimed at, and don't count. A hop may only cross the void that it's in, and leaving that can take several times as much, so the lowest doesn't show how mobile it is. It starts beside its cell's widest void, so the barriers to leaving that are probably higher than those between narrower places. A hop's barrier is r²SCAN's highest saddle over the start, with no zero-point energy or correction for images. Where it has several, those within 0.1 eV of that one were tested too, and some lower ones, as where its prefactor is large. Its rate adds the waiting time over any of them that lengthens the wait by a quarter or more in some method. An untested one may still be the slowest. A rate is along that one way, and counts no time in any minimum but the start. A hop's end may fall further. A single hop may be undone, so these aren't the activation energies of diffusion. Climbing-image nudged elastic bands (NEBs) ran towards the likeliest neighbouring minima. A saddle was sought at each hump, and any that converged was relaxed down both sides, until saddles, or NEBs with no hump, joined the two ends, or a few rounds had run. The lowest hops found are given, with each sort of end in turn. Rates are from harmonic transition-state theory with quantum modes and no thermal expansion, times Skodje and Truhlar's tunnelling factor for a parabolic barrier. A prefactor is one saddle's rate divided by exp(−barrier/kT), so it includes the zero-point energy, which the barrier leaves out. Every method's rate has r²SCAN's prefactor, in which any other mode within 15 cm⁻¹ of zero counts as 15. The modes are the whole cell's, at the lower cutoff. Structures and charges are r²SCAN's. A way that was still unjoined after a few rounds of NEBs was dropped, unless those put it under every joined hop, in which case more were run. In, Ga and Zn count as bonded to O, F or N within 2.65, 2.35 and 2.5 Å, and to Cl within 0.35 more. Two anions are bonded within 2.1 Å, or 2.3 with Cl. A metal's count of O leaves out an added O₂. Its bond to O is broken or made if it passes that length by 0.15 Å on both sides.", "film's_making": "The film is modelled by 8 cubic, periodic and stoichiometric cells of 168 atoms, with no surface and no hydrogen of their own. A learned potential cooled each from a melt, at 3 K/ps from 1,900 to 700 K, at no pressure. r²SCAN relaxed the cells to zero pressure, though a cube keeps a shear stress of about 1 GPa, and aged them: it put a vacancy (neutral, and +2) or a proton at each O, or a hydride beside each metal atom, relaxed, undid that and relaxed again, and kept any form that was over 0.04 eV lower with no O–O or metal–metal bond. A wider search can still find lower ones. A sputtered or ALD film isn't made so, and its structure may differ.", "known_errors": "At 14 sites of seven such defects in two compositions, r²SCAN's search was repeated with about twice the starts and paths. Two, of F and Cl in an O's place, found lower starts and hadn't ended. Of the others' 14 lowest barriers, eight stayed within 0.05 eV, and six fell, by 3 to 23%, so a lower hop is often missed. Converged again in cells four times as large, in r²SCAN at the lower cutoff, 13 barriers moved by 0.06 eV (root mean square; 4% of their mean), and one of them by about 20%. Another, which moves 26 atoms, didn't converge there. At the same structures, 94 r²SCAN barriers, none of them O₂'s, differed in VASP by 0.05 eV (root mean square; 4% of their mean), and the oxide ion's by 9%. Against the RPA at the same structures, 131 barriers of F, Cl, N₂ and the oxide ion differed by 8% in r²SCAN, 4% in HSE06, 5% in DD-PBE0 and 14% in HISS (root mean squares, over their mean of 1.3 eV). These defects' prefactors weren't tested, and nor was the harmonic approximation.", "lab_check": "We know of no measured barrier or rate that is surely this defect's, so these values are unchecked.", "cell": {"atoms": "In24 Ga24 Zn24 O96", "side_Å": 12.8, "film's_density_g/cm³": 5.88}, "site": "cell 8, site 78, an O that was chosen beside its cell's widest void", "charges": [{"charge": "0", "start": {"it_is": "an N₂ molecule", "bonds": ["N–N at 1.096 Å"], "its_anions": [{"atom": "N", "its_metals_(and_how_many_O_each_has)": "Zn at 2.18 Å (5 O)", "Bader_charge_e": -0.07}, {"atom": "N", "its_metals_(and_how_many_O_each_has)": "In at 2.42 Å (5 O)", "Bader_charge_e": -0.05}]}, "search": "12 relaxations at neighbouring places, 14 NEBs and 10 saddles, some of which may be the same", "hops": [{"hop": "N₂ moves to another place", "its_move_Å": 5.06, "saddles_on_the_way": 1, "film's_change": {"furthest_move": "N by 5.46 Å", "move_over_0.5_Å": "2 N, 2 O and 1 Zn", "bonds_broken": "1 Zn–O", "bonds_made": "1 Zn–O"}, "saddle": {"its_unstable_mode_moves_most": "N", "bonds": ["N–N at 1.102 Å"], "its_anions": [{"atom": "N", "its_metals_(and_how_many_O_each_has)": "none", "Bader_charge_e": -0.08}, {"atom": "N", "its_metals_(and_how_many_O_each_has)": "none", "Bader_charge_e": -0.05}], "atoms_within_3.5_Å_of_the_moving_N_xyz": "N 0.00 0.00 0.00; N -0.90 -0.62 -0.16; O 0.98 -0.72 -1.90; Ga -1.41 0.43 2.12; O 0.39 0.97 2.42; O -1.97 1.68 0.89; In 1.98 1.54 -1.12; O 0.15 2.61 -1.13; Zn -1.83 1.92 -1.04; O -1.46 -1.45 2.09; Ga 0.30 -2.43 -1.67; O 1.21 -2.14 2.32; Ga -0.29 -3.01 1.59; O 0.53 -3.41 -0.10; O -3.25 0.36 -1.25", "imaginary_wavenumber_cm⁻¹": 92}, "end": {"it_is": "an N₂ molecule", "bonds": ["N–N at 1.098 Å"], "its_anions": [{"atom": "N", "its_metals_(and_how_many_O_each_has)": "Zn at 2.44 Å (4 O)", "Bader_charge_e": -0.09}, {"atom": "N", "its_metals_(and_how_many_O_each_has)": "In at 2.37 Å (5 O)", "Bader_charge_e": -0.07}]}, "end_over_the_start_eV": {"r²SCAN": 1.56, "HSE06": 1.53, "DD-PBE0": 1.52, "HISS": 1.49, "HSE06, relaxed": 1.53}, "barrier_eV": {"r²SCAN": 2.91, "HSE06": 2.93, "DD-PBE0": 2.95, "HISS": 3.1, "HSE06, relaxed": 2.93}, "barrier's_range_across_methods": {"eV": 0.19, "percent_of_their_mean": 6}, "zero-point_change_eV": -0.04, "rates": {"100 °C": {"prefactor_THz": 84.0, "log10_of_the_rate_per_second": {"r²SCAN": -25.4, "HSE06": -25.7, "DD-PBE0": -25.9, "HISS": -28.0, "HSE06, relaxed": -25.6}, "range_in_decades": 2.5}, "250 °C": {"prefactor_THz": 76.0, "log10_of_the_rate_per_second": {"r²SCAN": -14.2, "HSE06": -14.4, "DD-PBE0": -14.6, "HISS": -16.0, "HSE06, relaxed": -14.3}, "range_in_decades": 1.8}, "400 °C": {"prefactor_THz": 73.0, "log10_of_the_rate_per_second": {"r²SCAN": -8.0, "HSE06": -8.1, "DD-PBE0": -8.2, "HISS": -9.4, "HSE06, relaxed": -8.1}, "range_in_decades": 1.4}}}], "barriers_of_the_other_hops_that_were_found,_in_r²SCAN_at_the_lower_cutoff_eV": [3.33, 3.61]}], "note_on_the_runs": "A run of rough relaxations has up to four, with the time of all and the steps of the longest.", "run_times": ["rough r²SCAN relaxations of a search, in our DFT code, 3 runs (170 atoms): 584 to 2,348 s each on 4 vCPUs (AMD EPYC, Intel Xeon).", "rough r²SCAN bands, with their saddles and descents, in our DFT code, 14 runs (170 atoms): 360 to 6,598 s each on 4 vCPUs (AMD EPYC, Intel Xeon).", "r²SCAN saddle search and single point, in our DFT code (170 atoms): 288 s on 8 vCPUs (AMD EPYC).", "single points in HSE06, DD-PBE0, HISS, with the search for lower states, in our DFT code, 2 runs (170 atoms): 42 to 66 s each on one H100.", "HSE06 saddle search and single point, in our DFT code (170 atoms): 28 s on one H100.", "r²SCAN relaxation and single point, in our DFT code (170 atoms): 240 s on 8 vCPUs (AMD EPYC).", "HSE06 relaxation and single point, in our DFT code (170 atoms): 22 s on one H100.", "the whole cell's rough r²SCAN force constants, by finite differences, in our DFT code, 2 runs (170 atoms): 207 to 220 s each on one H100."]}